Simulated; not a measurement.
{"reaction": "RhF6 + SiH4 → Rh(SiH3)F5 + HF", "what": "Silylation in the gas: the SiH3 of SiH4 takes the place of F on Rh, and that leaves with its H.", "about": "One reaction of two uncharged molecules in the gas. The first is a precursor for atomic layer or chemical vapour deposition, a fragment of one or the product of its earlier exchanges, and the other a co-reactant, etchant, by-product or radical that it may meet. Such reactions run where doses overlap, and are only analogues of those on a surface. The reaction was listed by rule, so the same pair may react faster in another way, and its molecules may never have been made. Each is taken as a monomer, though some, such as BH3 and many of Al's, dimerise. Formulas show which atoms are joined, and no multiple bonds.", "method": {"program": "PySCF 2.15.1, in Gaussian basis sets with density fitting. Elements beyond Kr have scalar-relativistic core potentials, and lighter ones no relativity.", "search": "The learned potential OrbMol-v2 searched each molecule's shapes, conformers and spins. It sought the path from random guesses with the bonds half made, and by drawing the free molecules together, and followed each saddle down on both sides. Isomers of one complex are taken to interconvert freely.", "structures": "The lowest few forms of each molecule and the lowest path's saddles were relaxed in ωB97X-D3(BJ), in def2-TZVP with def2-SVP on C and H. So were that path's intermediates, and the reactants' complex and the deepest one where the potential binds them by over 34 kJ/mol, in one whole spin. That functional also gave the harmonic vibrations (by finite differences), the dipoles, the Mayer bond orders and the Hirshfeld charges, whose free atoms are spherical, spin-restricted Hartree–Fock ones."}, "no_result": "No minimum was found in which Rh(SiH3)F5 stays as it's written. In ωB97X-D3(BJ) the lowest of its 6 starts relaxed to a form in which a new F–Si bond has formed. So no path was sought.", "run_times": ["search over shapes, conformers and spins, with the learned potential OrbMol-v2, 4 runs (2 to 10 atoms): 12 to 69 s each on 4 vCPUs (AMD EPYC, Intel Xeon).", "ωB97X-D3(BJ) relaxations and vibrations, and single points in four functionals, in PySCF (7 atoms): 8,030 s on 16 vCPUs (AMD EPYC).", "ωB97X-D3(BJ) relaxations and vibrations, and single points in four functionals, in PySCF, 2 runs (2 to 5 atoms): 10 to 24 s each on 4 vCPUs (AMD EPYC).", "ωB97X-D3(BJ) relaxations and vibrations, and single points in four functionals, in PySCF (10 atoms): 8,632 s on 8 vCPUs (AMD EPYC)."]}